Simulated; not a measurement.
{"formula": "SnAt2", "space_group": "P6_3mc", "property": "band gap", "method": {"name": "HSE06, without phonons or spin–orbit coupling, but for the values that name the coupling", "program": "dft", "known_error": "We have no test against measurement on compounds of Po or At, and in our tests on 56 of Tl, Pb or Bi, HSE06 without spin–orbit coupling missed the measured gap by 0.5 eV on average, and was usually too wide."}, "notes": ["The change that spin–orbit coupling makes to the gap is from HSE06 made self-consistent with it.", "The gap with the coupling is the one to compare with measurement.", "In our tests on 16 gaps under 4 eV, HSE06 with the coupling was 0.2 eV narrower than measured on average, and it can be 1 eV narrower in an ionic crystal.", "The remaining notes are on the crystal's structure and ground state.", "Nearly all the compounds of At from which the hull is built are copies of like elements' compounds, so a missing competing phase is likelier than usual.", "Spin–orbit coupling, left out unless a result names it, is strong in At. In our r²SCAN tests it raised four astatides' formation energies by 0.2 eV per At atom, lowered KAtF₄'s by as much, and narrowed the astatides' gaps by up to 0.9 eV.", "The ground state's two gaps alone don't show whether spin–orbit coupling has inverted the bands."], "values": {"band_gap_eV": 1.51, "gap_type": "direct", "valence_top_at": "Γ", "conduction_bottom_at": "Γ", "least_direct_gap_eV": 1.51, "band_gap_with_spin_orbit_eV": 0.85, "least_direct_gap_with_spin_orbit_eV": 0.85}, "structure": {"cell": {"a": 4.531, "c": 14.456}, "sites": [["Sn", "2b", "1/3", "2/3", 0], ["At", "2a", 0, 0, 0.1349], ["At", "2b", "1/3", "2/3", 0.3652]], "relaxed_in": "r²SCAN+rVV10", "starting_structure": "a guess, made by putting other elements into another crystal's structure, with its cell estimated from like compounds, by learned potentials and a fit to DFT's volumes"}, "ground_state": {"method": "r²SCAN+rVV10", "program": "dft", "energy_above_hull_meV_per_atom": 0, "band_gap_eV": 1.25, "band_gap_with_spin_orbit_eV": 0.68, "magnetic_order": "none"}, "run_times": {"this_property": ["HSE06 single point (6 atoms, 72 k-points): 15 s on 16 vCPUs (AMD EPYC).", "HSE06 single point with band energies (6 atoms, 50 k-points, bands at 1 k-point): 54 s on 16 vCPUs (Intel Xeon).", "HSE06+SOC single point (6 atoms, 50 k-points): 3.0 min on 16 vCPUs (AMD EPYC).", "Together these used 66 vCPU-minutes."]}}